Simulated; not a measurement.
{"series": "Reactions with AlCl3 in the gas: exchange of ligands, by its Al–Cl, at a precursor's EtCp", "what_changes": "the precursor, which may be a fragment of one or the product of its earlier exchanges, and may never have been made", "about": "These values are gathered from the members' own records, and the series may have further members that aren't given here. A pair of members is compared in the methods that have both. The methods disagree on it if two put it in opposite orders, each by more than any stated margin, and it's otherwise too close to tell if one is within that margin. Signs are counted likewise. A percentage is null where the mean size is within the margin. Agreement between methods doesn't show that they're right.", "quantities": [{"quantity": "the reaction's enthalpy at 298 K, in kJ/mol", "methods_and_checks": ["Single points in def2-TZVPD in PySCF, on ωB97X-D3(BJ) structures (or in a few cases ωB97X-V's) that the learned potential OrbMol-v2 proposed, with harmonic thermal terms. Each is one reaction of free molecules in the gas, which was listed by rule, and the pair may react faster in another way. Against measurements on small molecules, ωB97M-V missed three of our five marks. Its reaction enthalpies are off by 7 kJ/mol on average (8%) in 27 cases with no transition metal, which passed, and by 20 (24%) in 14 with one, which missed. Its 16 rates of abstraction are off threefold on average, which passed. Its 12 other rates are off twentyfold, and their changes between like cases by 106%, which missed. The worst are its only two of transition metals: Ti(NMe2)4 with NH3 is ten million times too slow, for no known reason, and Fe(CO)4 with H2, which changes spin, 20,000 times too fast. Its 20 activation energies are off by 7 kJ/mol (42%), which missed. In that order CCSD(T), which lacks that Ti case, is off by 6%, 16%, elevenfold, eightfold and 21%. Four more cases have no calculated rate. Nearly all the rates are of silanes and germanes, and none is of Mo, W, Ru, Rh or Ir, nor of an exchange between centres, a silylation, an addition to an oxo or a transfer of O."], "members": [{"member": "Co(EtCp)2 + AlCl3 → Co(EtCp)Cl + Al(EtCp)Cl2 (EtCp is ethylcyclopentadienyl, C7H9) (Co(EtCp)Cl as a quartet)", "note": "Its own record has doubts.", "ωB97M-V": 45.5, "PW6B95-D3(BJ)": 47.1, "PBE0-D3(BJ)": 38.2, "r²SCAN-D4": 93.3}, {"member": "Ir(EtCp)(CO)2 + AlCl3 → IrCl(CO)2 + Al(EtCp)Cl2 (EtCp is ethylcyclopentadienyl, C7H9)", "note": "Its own record has doubts.", "ωB97M-V": 153.4, "PW6B95-D3(BJ)": 136.8, "PBE0-D3(BJ)": 139.5, "r²SCAN-D4": 133.3}, {"member": "Ir(EtCp)(chd) + AlCl3 → Ir(chd)Cl + Al(EtCp)Cl2 (EtCp is ethylcyclopentadienyl, C7H9) (chd is 1,3-cyclohexadiene, C6H8)", "ωB97M-V": 158.6, "PW6B95-D3(BJ)": 140.4, "PBE0-D3(BJ)": 144.6, "r²SCAN-D4": 136.4}, {"member": "Ir(EtCp)(cod) + AlCl3 → Ir(cod)Cl + Al(EtCp)Cl2 (EtCp is ethylcyclopentadienyl, C7H9) (cod is 1,5-cyclooctadiene, C8H12)", "note": "Its own record has doubts.", "ωB97M-V": 162.3, "PW6B95-D3(BJ)": 141.0, "PBE0-D3(BJ)": 145.8, "r²SCAN-D4": 139.7}, {"member": "MoH2(EtCp)2 + AlCl3 → MoH2(EtCp)Cl + Al(EtCp)Cl2 (EtCp is ethylcyclopentadienyl, C7H9)", "note": "Its own record has doubts.", "ωB97M-V": 174.8, "PW6B95-D3(BJ)": 165.4, "PBE0-D3(BJ)": 167.9, "r²SCAN-D4": 161.2}, {"member": "Ni(EtCp)2 + AlCl3 → Ni(EtCp)Cl + Al(EtCp)Cl2 (EtCp is ethylcyclopentadienyl, C7H9) (Ni(EtCp)2 as a triplet) (Ni(EtCp)Cl as a triplet)", "note": "Its own record has doubts.", "ωB97M-V": 52.3, "PW6B95-D3(BJ)": 44.4, "PBE0-D3(BJ)": 42.8, "r²SCAN-D4": 57.9}, {"member": "Rh(EtCp)(CO)2 + AlCl3 → RhCl(CO)2 + Al(EtCp)Cl2 (EtCp is ethylcyclopentadienyl, C7H9)", "ωB97M-V": 145.9, "PW6B95-D3(BJ)": 136.2, "PBE0-D3(BJ)": 139.2, "r²SCAN-D4": 147.7}, {"member": "Rh(EtCp)(chd) + AlCl3 → Rh(chd)Cl + Al(EtCp)Cl2 (EtCp is ethylcyclopentadienyl, C7H9) (chd is 1,3-cyclohexadiene, C6H8)", "note": "Its own record has doubts.", "ωB97M-V": 138.6, "PW6B95-D3(BJ)": 124.6, "PBE0-D3(BJ)": 127.4, "r²SCAN-D4": 129.5}, {"member": "Rh(EtCp)(cod) + AlCl3 → Rh(cod)Cl + Al(EtCp)Cl2 (EtCp is ethylcyclopentadienyl, C7H9) (cod is 1,5-cyclooctadiene, C8H12)", "note": "Its own record has doubts.", "ωB97M-V": 129.9, "PW6B95-D3(BJ)": 113.7, "PBE0-D3(BJ)": 117.7, "r²SCAN-D4": 123.1}, {"member": "Ru(EtCp)(dmpd) + AlCl3 → Ru(dmpd)Cl + Al(EtCp)Cl2 (dmpd is 2,4-dimethylpentadienyl, C7H11) (EtCp is ethylcyclopentadienyl, C7H9)", "note": "Its own record has doubts.", "ωB97M-V": 201.9, "PW6B95-D3(BJ)": 183.0, "PBE0-D3(BJ)": 184.8, "r²SCAN-D4": 181.2}, {"member": "Ru(EtCp)2 + AlCl3 → Ru(EtCp)Cl + Al(EtCp)Cl2 (EtCp is ethylcyclopentadienyl, C7H9)", "ωB97M-V": 239.9, "PW6B95-D3(BJ)": 226.9, "PBE0-D3(BJ)": 230.4, "r²SCAN-D4": 228.1}], "agreement": {"margin": 4.0, "all methods": {"on_each_member's_sign": {"agree": 11, "disagree": 0}, "on_each_pair's_order": {"agree": 48, "disagree": 4, "too_close_to_tell": 3}}, "PW6B95-D3(BJ) against ωB97M-V": {"on_each_member's_sign": {"agree": 11, "disagree": 0}, "on_each_pair's_order": {"agree": 51, "disagree": 0, "too_close_to_tell": 4}, "mean_difference": -13.1, "mean_absolute_difference_as_percent_of_the_mean_size": 9.2, "mean_absolute_difference_in_changes_between_members_as_percent_of_their_mean_size": 11.4}, "PBE0-D3(BJ) against ωB97M-V": {"on_each_member's_sign": {"agree": 11, "disagree": 0}, "on_each_pair's_order": {"agree": 53, "disagree": 0, "too_close_to_tell": 2}, "mean_difference": -11.3, "mean_absolute_difference_as_percent_of_the_mean_size": 7.8, "mean_absolute_difference_in_changes_between_members_as_percent_of_their_mean_size": 6.9}, "r²SCAN-D4 against ωB97M-V": {"on_each_member's_sign": {"agree": 11, "disagree": 0}, "on_each_pair's_order": {"agree": 48, "disagree": 4, "too_close_to_tell": 3}, "mean_difference": -6.52, "mean_absolute_difference_as_percent_of_the_mean_size": 11.4, "mean_absolute_difference_in_changes_between_members_as_percent_of_their_mean_size": 31.8}}}, {"quantity": "the enthalpy of the fastest path's highest saddle over the free reactants at 298 K, in kJ/mol", "methods_and_checks": ["Single points in def2-TZVPD in PySCF, on ωB97X-D3(BJ) structures (or in a few cases ωB97X-V's) that the learned potential OrbMol-v2 proposed, with harmonic thermal terms. Each is one reaction of free molecules in the gas, which was listed by rule, and the pair may react faster in another way. Against measurements on small molecules, ωB97M-V missed three of our five marks. Its reaction enthalpies are off by 7 kJ/mol on average (8%) in 27 cases with no transition metal, which passed, and by 20 (24%) in 14 with one, which missed. Its 16 rates of abstraction are off threefold on average, which passed. Its 12 other rates are off twentyfold, and their changes between like cases by 106%, which missed. The worst are its only two of transition metals: Ti(NMe2)4 with NH3 is ten million times too slow, for no known reason, and Fe(CO)4 with H2, which changes spin, 20,000 times too fast. Its 20 activation energies are off by 7 kJ/mol (42%), which missed. In that order CCSD(T), which lacks that Ti case, is off by 6%, 16%, elevenfold, eightfold and 21%. Four more cases have no calculated rate. Nearly all the rates are of silanes and germanes, and none is of Mo, W, Ru, Rh or Ir, nor of an exchange between centres, a silylation, an addition to an oxo or a transfer of O."], "members": [{"member": "Ir(EtCp)(CO)2 + AlCl3 → IrCl(CO)2 + Al(EtCp)Cl2 (EtCp is ethylcyclopentadienyl, C7H9)", "note": "Its own record has doubts.", "ωB97M-V": 32.4, "PW6B95-D3(BJ)": 27.0, "PBE0-D3(BJ)": 30.4, "r²SCAN-D4": 33.7}, {"member": "Ir(EtCp)(chd) + AlCl3 → Ir(chd)Cl + Al(EtCp)Cl2 (EtCp is ethylcyclopentadienyl, C7H9) (chd is 1,3-cyclohexadiene, C6H8)", "ωB97M-V": 7.1, "PW6B95-D3(BJ)": -4.6, "PBE0-D3(BJ)": -1.9, "r²SCAN-D4": -6.9}, {"member": "MoH2(EtCp)2 + AlCl3 → MoH2(EtCp)Cl + Al(EtCp)Cl2 (EtCp is ethylcyclopentadienyl, C7H9)", "note": "Its own record has doubts.", "ωB97M-V": 92.7, "PW6B95-D3(BJ)": 78.2, "PBE0-D3(BJ)": 86.9, "r²SCAN-D4": 88.2}, {"member": "Ni(EtCp)2 + AlCl3 → Ni(EtCp)Cl + Al(EtCp)Cl2 (EtCp is ethylcyclopentadienyl, C7H9) (Ni(EtCp)2 as a triplet) (Ni(EtCp)Cl as a triplet)", "note": "Its own record has doubts.", "ωB97M-V": -39.2, "PW6B95-D3(BJ)": -46.0, "PBE0-D3(BJ)": -46.0, "r²SCAN-D4": -40.4}, {"member": "Rh(EtCp)(CO)2 + AlCl3 → RhCl(CO)2 + Al(EtCp)Cl2 (EtCp is ethylcyclopentadienyl, C7H9)", "ωB97M-V": 14.0, "PW6B95-D3(BJ)": 8.0, "PBE0-D3(BJ)": 9.3, "r²SCAN-D4": 12.2}, {"member": "Rh(EtCp)(chd) + AlCl3 → Rh(chd)Cl + Al(EtCp)Cl2 (EtCp is ethylcyclopentadienyl, C7H9) (chd is 1,3-cyclohexadiene, C6H8)", "note": "Its own record has doubts.", "ωB97M-V": -19.3, "PW6B95-D3(BJ)": -22.9, "PBE0-D3(BJ)": -24.6, "r²SCAN-D4": -25.9}, {"member": "Rh(EtCp)(cod) + AlCl3 → Rh(cod)Cl + Al(EtCp)Cl2 (EtCp is ethylcyclopentadienyl, C7H9) (cod is 1,5-cyclooctadiene, C8H12)", "note": "Its own record has doubts.", "ωB97M-V": -9.7, "PW6B95-D3(BJ)": -21.5, "PBE0-D3(BJ)": -17.3, "r²SCAN-D4": -14.4}, {"member": "Ru(EtCp)(dmpd) + AlCl3 → Ru(dmpd)Cl + Al(EtCp)Cl2 (dmpd is 2,4-dimethylpentadienyl, C7H11) (EtCp is ethylcyclopentadienyl, C7H9)", "note": "Its own record has doubts.", "ωB97M-V": 37.9, "PW6B95-D3(BJ)": 28.6, "PBE0-D3(BJ)": 23.4, "r²SCAN-D4": 15.0}, {"member": "Ru(EtCp)2 + AlCl3 → Ru(EtCp)Cl + Al(EtCp)Cl2 (EtCp is ethylcyclopentadienyl, C7H9)", "ωB97M-V": 45.3, "PW6B95-D3(BJ)": 39.3, "PBE0-D3(BJ)": 37.4, "r²SCAN-D4": 32.9}], "agreement": {"margin": 4.0, "all methods": {"on_each_member's_sign": {"agree": 8, "disagree": 1}, "on_each_pair's_order": {"agree": 32, "disagree": 1, "too_close_to_tell": 3}}, "PW6B95-D3(BJ) against ωB97M-V": {"on_each_member's_sign": {"agree": 8, "disagree": 1}, "on_each_pair's_order": {"agree": 34, "disagree": 0, "too_close_to_tell": 2}, "mean_difference": -8.34, "mean_absolute_difference_as_percent_of_the_mean_size": 25.2, "mean_absolute_difference_in_changes_between_members_as_percent_of_their_mean_size": 9.2}, "PBE0-D3(BJ) against ωB97M-V": {"on_each_member's_sign": {"agree": 8, "disagree": 0, "too_close_to_tell": 1}, "on_each_pair's_order": {"agree": 35, "disagree": 1}, "mean_difference": -7.07, "mean_absolute_difference_as_percent_of_the_mean_size": 21.4, "mean_absolute_difference_in_changes_between_members_as_percent_of_their_mean_size": 8.3}, "r²SCAN-D4 against ωB97M-V": {"on_each_member's_sign": {"agree": 8, "disagree": 1}, "on_each_pair's_order": {"agree": 33, "disagree": 1, "too_close_to_tell": 2}, "mean_difference": -7.42, "mean_absolute_difference_as_percent_of_the_mean_size": 23.3, "mean_absolute_difference_in_changes_between_members_as_percent_of_their_mean_size": 18.8}}}]}